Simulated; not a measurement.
{"formula": "LaY2Pt4", "space_group": "Immm", "property": "Bader charges", "method": {"name": "r²SCAN, with Bader's analysis of the density", "program": "our DFT code", "known_error": "In our tests on over 100 crystals, our DFT code's and VASP's mean charges of an element differed by 0.01 e in the median, and by about 0.3 e at most, in perchlorates, where our DFT code's match a calculation with all the electrons."}, "notes": ["Sites are numbered by element in the order of the structure's list, and are given only where an element's atoms differ by 0.05 e or more.", "A Bader charge is not an oxidation state: in a salt it's usually smaller, and in an alloy it also counts how the atoms share the space.", "Our own script averages the atoms' charges, and gives any maximum of the density on a bond between two like atoms of a non-metal or metalloid to those atoms.", "Electrons between the atoms, as in an electride, count as an atom's unless the density has a maximum there.", "The values leave out spin–orbit coupling."], "values": {"mean_charges_e": {"La": 1.71, "Y": 1.77, "Pt": -1.31}, "charges_of_unlike_sites_e": {"Pt1": -1.09, "Pt2": -1.53}, "mean_basin_volumes_Å3": {"La": 20.9, "Y": 14.9, "Pt": 26.7}}, "structure": {"cell": {"a": 3.928, "b": 4.237, "c": 18.94}, "sites": [["La", "2a", 0, 0, 0], ["Y", "4j", 0.5, 0, 0.3114], ["Pt", "4i", 0, 0, 0.4302], ["Pt", "4j", 0.5, 0, 0.1602]], "relaxed_in": "r²SCAN", "starting_structure": "a guess, made by putting other elements into another crystal's structure, and relaxing or resizing it with learned potentials"}, "ground_state": {"method": "r²SCAN", "program": "our DFT code", "energy_above_hull_meV_per_atom": 9, "magnetic_order": "none"}, "run_times": {"this_property": ["Our DFT code, r²SCAN single point with Bader charges (7 atoms, 560 k-points): 19 s on 4 vCPUs (AMD EPYC)."]}}